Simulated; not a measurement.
{"material": "C2/m AlNbO₄(110) on F-43m GaSb(110)", "family": "junctions of semiconductors and insulators", "design": {"substrate": "GaSb", "film": "AlNbO4", "fit": 1}, "method": "One abrupt interface between two stoichiometric slabs in vacuum, at 0 K, with the film strained to the substrate. Indices are on the axes of each space group's standard setting. Each crystal was relaxed beforehand in r²SCAN+rVV10 in VASP. The learned potential PET-MAD ranked its faces and endings, and with D3 chose the arrangement, and but for magnetic metals and some other magnets set the film's thinning and inner displacements and each slab's far face, which DFT holds as they are. r²SCAN+rVV10 in our DFT code (PAW, 480 eV, dipole correction) relaxed up to 6 Å on each side of the interface, and the same atoms of each slab alone, for up to three pairs of endings. The values are those of the pair with the highest work of separation less the cost of its two cuts, which is the potential's less what the bare slabs gain in DFT. Band edges are those of the unstrained bulk crystals in HSE06, plus any spin–orbit shift from r²SCAN in VASP, lined up by the atoms' potentials in each slab's middle, and followed to the interface along any field there.", "check_against_measurements": {"summary": "The valence offsets were compared with published measurements on 103 pairs, whatever face was measured, and the conduction offsets on 40, many of them derived from measured gaps. They were 0.91 and 0.93 eV off (root mean square). Half of the valence offsets were within 0.38 eV, but 19 missed by over 1 eV, and the worst by 3.9 eV. Sorted afterwards, those with a face that is said to be made neutral by a partly filled plane, or with a warning of a field, did no better than predicting no change, and those with a gap of over 6 eV were about 1.2 eV off. The work and the dipole are unchecked. About a fifth of the library was added after this comparison: most of its magnets, ordered alloys and semimetals, every crystal of over 24 atoms, and those with Pr, Nd or a noble gas.", "properties": {"valence offset": {"bar": "missed, with a mean error in a change of 0.92 eV, against a bar of 0.35 and 1.76 for predicting no change", "least_change_taken_as_resolved": "0.95 eV"}, "conduction offset": {"bar": "missed, with a mean error in a change of 0.70 eV, against a bar of 0.35 and 1.42 for predicting no change", "least_change_taken_as_resolved": "0.95 eV"}}}, "known_limit": "Our DFT code often warns that a k-mesh, which is shifted off Γ, lacks the crystal's symmetry. For 107 bulk crystals with that warning, the HSE06 gaps were within 0.1 eV of VASP's. Its effect on the slabs is untested.", "warnings": ["Nothing tests how far the two crystals would react in time, or whether this interface could be grown. Other faces, endings or oxygen contents can give very different values."], "substrate": {"formula": "GaSb", "space_group": "F-43m", "lattice_lengths_A": [6.11, 6.11, 6.11], "face": "(110)", "cells_in_the_ending": 1, "outer_planes_before_relaxing": "GaSb, GaSb at 2.2 Å", "on_the_relaxed_bare_face": "each element's outermost atom lies at a depth of 0.0 Å for Sb and 0.8 Å for Ga", "hse06_gap_eV": 0.61, "r2scan_rvv10_gap_without_spin_orbit_coupling_eV": 0.49, "spin_orbit_coupling_included": true, "bare_ionisation_energy_eV": 4.57, "bare_electron_affinity_eV": 3.95}, "film": {"formula": "AlNbO4", "space_group": "C2/m", "lattice_lengths_A": [12.107, 3.755, 6.469], "face": "(110)", "cells_in_the_ending": 1, "outer_planes_before_relaxing": "O, AlO at 0.4 Å, NbO₂ at 0.9 Å, NbO₂ at 1.6 Å", "on_the_relaxed_bare_face": "each element's outermost atom lies at a depth of 0.0 Å for O, 0.6 Å for Al and 0.9 Å for Nb", "note": "The lattice lengths are the unstrained crystal's, and the bare levels the strained film's.", "hse06_gap_eV": 5.12, "r2scan_rvv10_gap_without_spin_orbit_coupling_eV": 4.04, "spin_orbit_coupling_included": true, "bare_ionisation_energy_eV": 8.38, "bare_electron_affinity_eV": 3.27}, "fit": "2 cells of AlNbO₄(110) on 3 of GaSb(110), with [1-12] along [1-1-2], in 79.2 Å² and 210 atoms; the film is strained by +3.0% and −2.0% in the plane and −0.6% along its normal", "values": {"valence_offset_eV": -3.94, "conduction_offset_eV": 0.56, "work_of_separation_J_per_m2": 0.66, "shortest_distance_across_A": 1.95, "interface_dipole_eV": -0.13, "alignment": "straddling (type I), with the lower conduction edge in GaSb and the higher valence edge in GaSb"}, "standard_errors": {}, "definitions": {"valence_offset_eV": "The film's valence edge less the substrate's.", "conduction_offset_eV": "The film's conduction edge less the substrate's.", "work_of_separation_J_per_m2": "The energy to part the interface into two relaxed slabs, with the film still strained.", "shortest_distance_across_A": "The shortest distance between an atom of the substrate and one of the film.", "interface_dipole_eV": "How far joining raises the film's levels against the substrate's, from where a common vacuum level puts them."}, "search": ["the learned potential PET-MAD, with D3's dispersion, relaxed 32 placings, and has a work of separation of 0.66 J/m² for this one", "GaSb ends, before relaxing and in one cell of its face, in GaSb, GaSb at 2.2 Å", "AlNbO₄ ends, before relaxing and in one cell of its face, in O, AlO at 0.4 Å, NbO₂ at 0.9 Å, NbO₂ at 1.6 Å"], "other_endings": [], "bonding": "shortest distance across 1.95 Å (O–Ga, the film's atom first); contacts within 1.17 times their covalent radii and 0.7 Å of both atoms' shortest: O–Ga 2.5 per nm² at 1.95–2.00 Å, Nb–Sb 2.5 per nm² at 2.96–3.13 Å, Al–Sb 1.3 per nm² at 3.02 Å", "structure": {"cell_A": [[4.32, 6.11, 0.0], [-8.64, 6.11, 0.0], [0.0, 0.0, 57.6]], "symbols": "Ga Sb Ga Sb Ga Sb Ga Sb Ga Sb Ga Sb Ga Sb Ga Sb Ga Sb Ga Sb Ga Sb Ga Sb Ga Sb Ga Sb Ga Sb Ga Sb Ga Sb Ga Sb Ga Sb Ga Sb Ga Sb Ga Sb Ga Sb Ga Sb Ga Sb Ga Sb Ga Sb Ga Sb Ga Sb Ga Sb Ga Sb Ga Sb Ga Sb O O Al O Nb O O Nb O Al O O O O Al O Nb O O Nb O Al O O O O Al O Nb O O Nb O Al O O O O Al O Nb O O Nb O Al O O O O Al O Nb O O Nb O Al O O O O Al O Nb O O Nb O Al O O O O Al O Nb O O Nb O Al O O O O Al O Nb O O Nb O Al O O O O Al O Nb O O Nb O Al O O O O Al O Nb O O Nb O Al O O O O Al O Nb O O Nb O Al O O O O Al O Nb O O Nb O Al O O", "substrate_atoms": 66, "positions_from_the_learned_potential_A": [[-0.01, 6.57, 7.62], [-2.17, 7.85, 6.84], [-2.16, 9.14, 9.18], [-4.32, 4.57, 9.31], [-4.32, 6.12, 11.45], [-2.16, 7.66, 11.42], [-2.16, 9.16, 13.6], [-4.32, 10.69, 13.6], [-4.32, 6.11, 15.76], [-2.16, 7.64, 15.76], [-2.16, 9.16, 17.92], [-4.32, 10.69, 17.92], [-4.32, 6.11, 20.08], [-2.16, 7.64, 20.08], [-2.16, 9.16, 22.24], [-4.32, 10.69, 22.24], [-4.34, 6.05, 24.46], [-2.19, 7.6, 24.39], [-2.17, 8.92, 26.69], [-4.27, 10.58, 26.5], [-4.53, 6.13, 28.75], [-2.25, 7.47, 28.9], [-4.33, 6.57, 7.62], [-6.49, 7.85, 6.84], [-6.48, 9.14, 9.18], [-4.32, 10.68, 9.31], [0.0, 0.01, 11.45], [-6.48, 7.66, 11.42], [-6.48, 9.16, 13.6], [0.0, 4.58, 13.6], [0.0, 0.0, 15.76], [-6.48, 7.64, 15.76], [2.16, 3.05, 17.92], [0.0, 4.58, 17.92], [0.0, 0.0, 20.08], [-6.48, 7.64, 20.08], [-6.48, 9.16, 22.24], [0.0, 4.58, 22.24], [-4.32, 12.21, 24.4], [-6.48, 7.62, 24.34], [2.13, 3.07, 26.45], [0.03, 4.66, 26.59], [0.07, 0.36, 28.16], [-6.49, 7.9, 28.67], [-0.01, 0.46, 7.62], [-2.17, 1.74, 6.84], [-2.16, 3.03, 9.18], [0.0, 4.57, 9.31], [0.0, 6.12, 11.45], [-2.16, 1.55, 11.42], [-2.16, 3.05, 13.6], [-4.32, 4.58, 13.6], [0.0, 6.11, 15.76], [2.16, 7.64, 15.76], [-2.16, 3.05, 17.92], [-4.32, 4.58, 17.92], [0.0, 6.11, 20.08], [2.16, 7.64, 20.08], [-2.16, 3.05, 22.24], [-4.32, 4.58, 22.24], [0.01, 6.14, 24.41], [-2.14, 1.57, 24.41], [-2.15, 3.18, 26.54], [-4.43, 4.5, 26.63], [0.23, 6.15, 28.83], [-2.05, 1.71, 28.67], [0.14, 3.5, 50.76], [-2.42, 4.51, 50.38], [-0.6, 5.08, 50.12], [-5.37, 5.82, 50.34], [-3.62, 6.02, 49.85], [-1.49, 6.73, 50.02], [-1.54, 1.78, 49.4], [-1.58, 8.56, 49.33], [0.2, 8.88, 49.09], [-2.43, 3.29, 48.85], [-0.71, 4.18, 48.53], [-3.5, 5.29, 48.19], [0.23, 2.21, 47.28], [-2.44, 3.24, 46.95], [-0.64, 3.93, 46.68], [-5.47, 4.63, 46.4], [-3.73, 4.99, 46.28], [-1.52, 5.54, 46.17], [-3.77, 6.77, 45.77], [-1.56, 7.33, 45.62], [0.19, 7.69, 45.5], [-2.46, 2.25, 45.27], [-0.68, 2.97, 45.05], [-3.32, 3.98, 44.71], [-1.91, 7.17, 43.71], [-2.38, 2.07, 43.37], [-0.6, 2.79, 43.15], [-1.09, 9.57, 42.92], [-3.66, 3.82, 42.8], [-1.46, 4.38, 42.65], [-3.71, 5.6, 42.22], [-1.51, 6.16, 42.07], [-6.23, 6.52, 41.95], [-4.56, 7.19, 41.72], [-0.63, 1.8, 41.5], [-3.26, 2.81, 41.17], [-1.85, 6.0, 40.16], [-4.48, 7.0, 39.82], [-0.54, 1.62, 39.6], [-1.03, 8.4, 39.37], [-3.6, 2.64, 39.25], [-1.4, 3.21, 39.11], [-3.65, 4.42, 38.67], [-1.45, 4.99, 38.53], [-6.18, 5.34, 38.41], [-4.51, 6.01, 38.18], [-2.73, 6.74, 37.95], [1.12, 7.74, 37.62], [-1.79, 4.83, 36.61], [-4.42, 5.83, 36.27], [-2.65, 6.55, 36.05], [-7.46, 7.23, 35.82], [0.78, 7.58, 35.7], [-1.33, 2.02, 35.56], [-3.6, 3.26, 35.15], [-1.37, 3.81, 35.02], [-1.81, 10.29, 34.86], [-4.45, 4.85, 34.68], [-2.66, 5.57, 34.41], [-5.34, 6.58, 34.04], [-1.73, 3.56, 33.11], [-4.35, 4.69, 32.8], [-2.59, 5.42, 32.55], [-0.92, 6.0, 32.28], [-5.64, 6.35, 32.11], [-3.43, 7.02, 32.01], [0.69, 8.16, 31.5], [-1.41, 2.7, 31.43], [-1.77, 9.3, 31.42], [-4.37, 3.75, 31.27], [-2.63, 4.29, 30.95], [-5.04, 5.32, 30.44], [-2.02, 9.61, 50.76], [-4.58, 10.62, 50.38], [-7.08, 5.08, 50.12], [1.11, 5.82, 50.34], [2.86, 6.02, 49.85], [-7.98, 6.73, 50.02], [-3.7, 7.89, 49.4], [0.58, 2.45, 49.33], [-6.28, 8.88, 49.09], [-4.59, 9.4, 48.85], [-2.87, 10.29, 48.53], [2.98, 5.29, 48.19], [-1.93, 8.32, 47.28], [-4.6, 9.35, 46.95], [-2.8, 10.04, 46.68], [1.01, 4.63, 46.4], [2.75, 4.99, 46.28], [-3.68, 11.65, 46.17], [2.71, 6.77, 45.77], [0.6, 1.22, 45.62], [-6.29, 7.69, 45.5], [-4.62, 8.36, 45.27], [-2.84, 9.08, 45.05], [-5.48, 10.09, 44.71], [0.25, 1.06, 43.71], [-4.54, 8.18, 43.37], [-2.76, 8.9, 43.15], [1.07, 3.46, 42.92], [-5.82, 9.93, 42.8], [-3.62, 10.49, 42.65], [2.77, 5.6, 42.22], [-7.99, 6.16, 42.07], [0.25, 6.52, 41.95], [1.92, 7.19, 41.72], [-2.79, 7.91, 41.5], [-5.42, 8.92, 41.17], [-8.33, 6.0, 40.16], [2.0, 7.0, 39.82], [-2.7, 7.73, 39.6], [1.13, 2.29, 39.37], [-5.76, 8.75, 39.25], [-3.56, 9.32, 39.11], [2.83, 4.42, 38.67], [-3.61, 11.1, 38.53], [0.3, 5.34, 38.41], [1.97, 6.01, 38.18], [-0.57, 0.63, 37.95], [-5.36, 7.74, 37.62], [-3.95, 10.93, 36.61], [2.06, 5.83, 36.27], [-0.49, 0.44, 36.05], [-0.98, 7.23, 35.82], [-5.71, 7.58, 35.7], [-3.5, 8.13, 35.54], [-5.76, 9.37, 35.14], [-3.55, 9.92, 35.01], [0.37, 4.18, 34.85], [2.03, 4.86, 34.64], [3.8, 5.58, 34.37], [1.18, 6.57, 34.03], [-3.93, 9.74, 33.1], [2.09, 4.65, 32.68], [-4.76, 11.48, 32.48], [-7.39, 5.96, 32.16], [0.83, 6.36, 32.11], [2.99, 6.96, 31.92], [-5.73, 8.15, 31.6], [-3.51, 8.83, 31.46], [0.34, 3.02, 31.18], [2.05, 3.68, 31.09], [-4.79, 10.32, 30.83], [1.11, 5.35, 30.42]], "relaxed_positions_A": [[-0.01, 6.57, 7.62], [-2.17, 7.85, 6.84], [-2.16, 9.14, 9.18], [-4.32, 4.57, 9.31], [-4.32, 6.12, 11.45], [-2.16, 7.66, 11.42], [-2.16, 9.16, 13.6], [-4.32, 10.69, 13.6], [-4.32, 6.11, 15.76], [-2.16, 7.64, 15.76], [-2.16, 9.16, 17.92], [-4.32, 10.69, 17.92], [-4.32, 6.11, 20.08], [-2.16, 7.64, 20.08], [-2.16, 9.16, 22.24], [-4.32, 10.69, 22.24], [-4.35, 6.04, 24.45], [-2.19, 7.59, 24.38], [-2.17, 8.92, 26.65], [-4.27, 10.58, 26.51], [-4.53, 6.12, 28.73], [-2.26, 7.47, 28.88], [-4.33, 6.57, 7.62], [-6.49, 7.85, 6.84], [-6.48, 9.14, 9.18], [-4.32, 10.68, 9.31], [0.0, 0.01, 11.45], [-6.48, 7.66, 11.42], [-6.48, 9.16, 13.6], [0.0, 4.58, 13.6], [0.0, 0.0, 15.76], [-6.48, 7.64, 15.76], [2.16, 3.05, 17.92], [0.0, 4.58, 17.92], [0.0, 0.0, 20.08], [-6.48, 7.64, 20.08], [-6.48, 9.16, 22.24], [0.0, 4.58, 22.24], [-4.31, 12.21, 24.4], [-6.47, 7.62, 24.34], [2.12, 3.08, 26.41], [0.04, 4.68, 26.59], [0.1, 0.32, 28.23], [-6.47, 7.94, 28.67], [-0.01, 0.46, 7.62], [-2.17, 1.74, 6.84], [-2.16, 3.03, 9.18], [0.0, 4.57, 9.31], [0.0, 6.12, 11.45], [-2.16, 1.55, 11.42], [-2.16, 3.05, 13.6], [-4.32, 4.58, 13.6], [0.0, 6.11, 15.76], [2.16, 7.64, 15.76], [-2.16, 3.05, 17.92], [-4.32, 4.58, 17.92], [0.0, 6.11, 20.08], [2.16, 7.64, 20.08], [-2.16, 3.05, 22.24], [-4.32, 4.58, 22.24], [0.01, 6.15, 24.39], [-2.13, 1.57, 24.41], [-2.14, 3.2, 26.5], [-4.44, 4.49, 26.63], [0.24, 6.18, 28.82], [-2.03, 1.73, 28.66], [0.15, 3.5, 50.75], [-2.42, 4.51, 50.37], [-0.6, 5.07, 50.11], [-5.37, 5.82, 50.33], [-3.62, 6.02, 49.84], [-1.49, 6.73, 50.01], [-1.54, 1.78, 49.39], [-1.58, 8.55, 49.32], [0.2, 8.87, 49.08], [-2.43, 3.29, 48.84], [-0.71, 4.18, 48.52], [-3.5, 5.29, 48.18], [0.23, 2.21, 47.27], [-2.43, 3.24, 46.94], [-0.64, 3.92, 46.67], [-5.47, 4.63, 46.39], [-3.73, 4.98, 46.27], [-1.52, 5.53, 46.16], [-3.76, 6.76, 45.76], [-1.56, 7.33, 45.61], [0.19, 7.69, 45.49], [-2.46, 2.25, 45.26], [-0.68, 2.97, 45.04], [-3.32, 3.97, 44.7], [-1.9, 7.17, 43.69], [-2.38, 2.06, 43.36], [-0.6, 2.78, 43.14], [-1.09, 9.57, 42.91], [-3.66, 3.81, 42.79], [-1.46, 4.38, 42.64], [-3.71, 5.59, 42.21], [-1.5, 6.16, 42.06], [-6.23, 6.51, 41.94], [-4.56, 7.18, 41.71], [-0.62, 1.8, 41.49], [-3.26, 2.8, 41.15], [-1.85, 5.99, 40.15], [-4.48, 7.0, 39.81], [-0.54, 1.61, 39.59], [-1.03, 8.39, 39.36], [-3.6, 2.64, 39.24], [-1.4, 3.21, 39.1], [-3.65, 4.42, 38.66], [-1.44, 4.98, 38.51], [-6.17, 5.34, 38.39], [-4.5, 6.01, 38.16], [-2.73, 6.73, 37.94], [1.12, 7.74, 37.61], [-1.79, 4.82, 36.6], [-4.42, 5.83, 36.26], [-2.64, 6.55, 36.04], [-7.45, 7.22, 35.81], [0.78, 7.58, 35.69], [-1.34, 2.02, 35.56], [-3.6, 3.26, 35.14], [-1.38, 3.8, 34.98], [-1.81, 10.29, 34.85], [-4.46, 4.86, 34.66], [-2.66, 5.57, 34.41], [-5.34, 6.57, 34.04], [-1.73, 3.6, 33.1], [-4.35, 4.69, 32.79], [-2.57, 5.4, 32.53], [-0.9, 6.0, 32.28], [-5.61, 6.36, 32.09], [-3.43, 7.02, 32.0], [0.71, 8.16, 31.5], [-1.41, 2.69, 31.39], [-1.76, 9.27, 31.44], [-4.36, 3.75, 31.26], [-2.62, 4.3, 30.93], [-5.05, 5.32, 30.44], [-2.01, 9.61, 50.75], [-4.58, 10.62, 50.37], [-7.08, 5.07, 50.11], [1.11, 5.82, 50.33], [2.86, 6.02, 49.84], [-7.97, 6.73, 50.01], [-3.7, 7.89, 49.39], [0.58, 2.44, 49.32], [-6.28, 8.87, 49.08], [-4.59, 9.4, 48.84], [-2.87, 10.29, 48.52], [2.98, 5.29, 48.18], [-1.93, 8.32, 47.27], [-4.6, 9.35, 46.94], [-2.8, 10.03, 46.67], [1.01, 4.63, 46.39], [2.76, 4.98, 46.27], [-3.68, 11.64, 46.16], [2.72, 6.76, 45.76], [0.6, 1.22, 45.61], [-6.29, 7.69, 45.49], [-4.62, 8.35, 45.26], [-2.84, 9.08, 45.04], [-5.48, 10.08, 44.7], [0.26, 1.06, 43.69], [-4.54, 8.17, 43.36], [-2.76, 8.89, 43.14], [1.07, 3.46, 42.91], [-5.82, 9.92, 42.79], [-3.62, 10.49, 42.64], [2.77, 5.59, 42.21], [-7.98, 6.16, 42.06], [0.25, 6.51, 41.94], [1.92, 7.18, 41.71], [-2.78, 7.91, 41.49], [-5.42, 8.91, 41.15], [-8.33, 5.99, 40.15], [2.0, 7.0, 39.81], [-2.7, 7.72, 39.59], [1.13, 2.28, 39.36], [-5.76, 8.75, 39.24], [-3.56, 9.32, 39.1], [2.83, 4.42, 38.66], [-3.6, 11.09, 38.51], [0.31, 5.34, 38.39], [1.98, 6.01, 38.16], [-0.57, 0.62, 37.94], [-5.36, 7.74, 37.61], [-3.95, 10.93, 36.6], [2.06, 5.83, 36.26], [-0.48, 0.44, 36.04], [-0.97, 7.22, 35.81], [-5.7, 7.58, 35.69], [-3.51, 8.13, 35.54], [-5.76, 9.37, 35.13], [-3.56, 9.92, 34.98], [0.37, 4.18, 34.85], [2.03, 4.87, 34.61], [3.81, 5.57, 34.37], [1.19, 6.56, 34.04], [-3.93, 9.75, 33.08], [2.1, 4.65, 32.67], [-4.74, 11.48, 32.45], [-7.37, 5.97, 32.16], [0.85, 6.35, 32.08], [3.0, 6.97, 31.92], [-5.7, 8.16, 31.59], [-3.5, 8.83, 31.42], [0.35, 3.02, 31.16], [2.06, 3.68, 31.05], [-4.78, 10.35, 30.82], [1.13, 5.35, 30.41]], "largest_force_eV_per_A": 0.021}, "run_times": ["structure search with the learned potential PET-MAD and D3 (210 atoms): 474 s on 16 vCPUs (AMD EPYC).", "r²SCAN+rVV10 potentials and edges of a bulk crystal in our DFT code, 2 runs (2 to 12 atoms): 4 to 6 s each on 16 vCPUs (AMD EPYC).", "HSE06 band edges of a bulk crystal in our DFT code, 2 runs (2 to 12 atoms): 8 to 10 s each on 16 vCPUs (AMD EPYC).", "r²SCAN+rVV10 relaxation of a slab in our DFT code, 3 runs (66 to 210 atoms): 92 to 581 s each on 16 vCPUs (AMD EPYC, Intel Xeon).", "r²SCAN+rVV10 single point of a slab in our DFT code, 3 runs (66 to 210 atoms): 53 to 561 s each on 16 vCPUs (AMD EPYC, Intel Xeon)."]}